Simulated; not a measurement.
{"formula": "La5Ir3Ga2", "space_group": "I2_13", "property": "plasma frequency and Fermi velocity", "method": {"name": "r²SCAN", "program": "The DFT code and BoltzTraP2 26.3.1", "known_error": "In our tests on 28 metals, its plasma frequencies missed the measured ones by 13% in the median and were mostly too high, most of all in the magnets Fe and FeSn, at 1.7 and 2.6 times the measured."}, "notes": ["BoltzTraP2 interpolated the bands from 1256 irreducible k-points. The sums over the Fermi surface are at 300 K, without spin–orbit coupling. The plasma frequency is Drude's, unscreened. All electrons are taken to have one mean free path λ, which isn't calculated. Correlations that make electrons heavier are left out."], "structure": {"cell": {"a": 9.977}, "sites": [["La", "8a", 0.111, 0.111, 0.111], ["La", "12b", 0.4387, 0, 0.25], ["Ir", "12b", 0.8727, 0, 0.25], ["Ga", "8a", 0.3025, 0.3025, 0.3025]], "relaxed_in": "r²SCAN", "starting_structure": "a guess, made by putting other elements into another crystal's structure, and relaxing or resizing it with learned potentials"}, "values": {"plasma_frequency_eV": 1.84, "rms_fermi_velocity_1e5_m_per_s": 1.66, "resistivity_times_mean_free_path_1e-16_ohm_m2": 26.7}, "ground_state": {"method": "r²SCAN", "program": "dft", "energy_above_hull_meV_per_atom": 0, "magnetic_order": "none"}, "notes_on_the_results": {"notes": ["On their own k-mesh, these sums have 1.17 states per eV and atom at the Fermi level."]}, "run_times": {"this_property": ["r²SCAN single point with band energies, 12 runs (20 atoms, 5×5×5 k-mesh): from 14 s (bands at 35 k-points) to 2.4 min (bands at 176 k-points) on 16 vCPUs, summing to 16 min.", "BoltzTraP2, band interpolation and Boltzmann transport, 6 runs (20 atoms, 11 bands): from 2 s (18 irreducible k-points) to 17 s (1,256 irreducible k-points) on 4 vCPUs (AMD EPYC), summing to 30 s.", "Together these used 4.2 vCPU-hours."]}}